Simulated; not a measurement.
{"subject": "Diffusion of W's own atoms along the Σ5 (001) twist boundary of W (bcc)", "series": ["Solutes and the host's own atoms diffusing along the Σ5 (001) twist boundary of W (bcc), in which the moving element changes", "Diffusion of the host's own atoms along grain boundaries of W (bcc), in which the boundary changes", "Diffusion of the host's own atoms along the Σ5 (001) twist boundary of metals, in which the host changes"], "method": "Plane-wave PAW r²SCAN, at a cutoff of 330 eV, with no spin–orbit coupling, zero-point energy, tunnelling or entropy. The periodic cell has 164 sites and one defect, 10.0 Å from its images. Its size is fixed, as are the atoms at its second boundary, 13.9 Å away on one side and 12.6 Å on the other side. The perfect crystal's cell has 128 sites, and meshes that are about as dense. A learned potential proposed the defect's forms and the hops between them, some of several atoms at once, within about 4.5 Å of the boundary. An optimiser of ours then relaxed on r²SCAN's forces the forms that might be lowest, and the forms and saddles of the lowest routes, aiming at 0.03 eV/Å, on 4 k-points and with a Gaussian smearing of 0.25 eV. Those runs had no spin. Hops in which atoms pass from site to site in a ring round the cell were left out. Each relaxed hop was traced from end to end, in steps that move no atom by more than about 1 Å, so a short one may have no points but its ends and its top. No frequencies were calculated. Each energy is a single point on 23 k-points, with a search for lower electronic states, extrapolated from a smearing of 0.15 eV. There the program solves a few k-points and interpolates to the rest, and the search's trials take a coarser mesh. The other methods are such single points on r²SCAN's deciding structures, on 23 k-points, scaled to their own volume of W: PBEsol (330 eV, lengths × 0.9952) and RPBE (330 eV, lengths × 1.0091). Lengths, charges and moments are r²SCAN's. A route is a chain of hops that carries the defect on without end, at least partly along the named direction, and its migration barrier is its highest point over that defect's lowest form. An activation energy adds the cost of forming that defect, with the host's atoms taken from or given to the perfect crystal.", "known_errors": "In random cases without a gap, a second search, twice as hard and on another potential, changed the easiest direction's value by 0.03 eV on average (2% of the mean value), and by over 0.1 eV in 4 of 32, and the other direction's by 0.02 eV on average (1% of the mean value), and by over 0.1 eV in 3 of 32. In tests, mostly of metals' grain boundaries, a new search in a cell of about twice the area changed the easiest direction's value by 0.15 eV on average (8% of the mean value), and by over 0.1 eV in 7 of 12, and the other direction's by 0.13 eV on average (6% of the mean value), and by over 0.1 eV in 3 of 11. One ordered boundary or interface at 0 K isn't a real one, which is more disordered and has many routes.", "lab_check": "This sort missed its lab check, of activation energies in metals. Differences between guests in one metal were off by 0.41 eV, or 148% of their measured size. Differences between metals' self-diffusion were off by 0.50 eV, or 54% of their measured size. Most guests' measurements are of the triple product, which includes segregation, and were compared with the route's top over the guest in the perfect crystal. The median of three of our higher-energy boundaries stood for a polycrystal. Each was taken in its easiest direction, though a real polycrystal needs the harder ones too.", "clean_boundary": {"method": "r²SCAN", "crystal": "bcc", "sigma": 5, "disorientation_deg": 36.87, "energy_J_m2": 3.017, "excess_volume_A": 0.27, "work_of_separation_J_m2": 5.6, "roomiest_hole_radius_A": 2.18, "roomiest_hole_radius_in_the_bulk_A": 1.77, "repeat_in_coincidence_cells": 1, "found_by": "A search of 3,122 trials on interatomic potentials, ranked by the learned PET-MAD, varied the grains' slide, the boundary's number of atoms and its repeat, at the crystal's composition. r²SCAN relaxed the lowest candidates, and this is the lowest of those that ended soundly, or the simplest that ties with it. Another form lies within 3% of its energy."}, "in_the_perfect_crystal": [{"defect": "the W vacancy", "searched": {"PET-MAD": {"starts": 5, "forms": 1, "paths": 2}, "r²SCAN": {"forms": 1, "paths": 1}}, "forms": [{"form": "A", "emptiest_W_site_before_it_was_emptied": {"neighbours_A": {"W": [2.74, 2.74, 2.74, 2.74, 2.74, 2.74, 2.74, 2.74, 3.17, 3.17, 3.17, 3.17, 3.17, 3.17]}, "next_atom_beyond_those_A": 4.48, "Voronoi_volume_A3": 15.9}, "nearest_atom_to_that_site_now_A": 2.72, "over_the_lowest_form_eV": {"r²SCAN": 0.0}}], "formation_energy_eV": {"r²SCAN": 3.56, "PBEsol": 3.39, "RPBE": 3.18}, "main_hops": [{"hop": 1, "between_forms": ["A", "A"], "atoms_that_move_A": [["W", 2.7]], "W_at_the_top": {"neighbours_A": {"W": [2.67, 2.67, 2.67, 2.68, 2.68, 2.68]}, "next_atom_beyond_those_A": 3.37, "Voronoi_volume_A3": 19.6, "Bader_charge_e": 0.11}, "top_over_its_two_ends_eV": {"r²SCAN": [1.92, 1.92]}, "top_over_the_lowest_form_eV": {"r²SCAN": 1.92}}], "lowest_route_in_any_direction": {"hops_in_a_repeat": 1, "repeat_A": 2.74, "highest_hop": 1, "migration_barrier_eV": {"r²SCAN": 1.92, "PBEsol": 1.76, "RPBE": 1.69}}}, {"defect": "the W interstitial", "searched": {"PET-MAD": {"starts": 35, "forms": 3, "paths": 283}, "r²SCAN": {"forms": 3, "paths": 4, "further_tops_looked_at": 34}}, "forms": [{"form": "A", "W_atom_farthest_off_a_site": {"neighbours_A": {"W": [2.24, 2.29, 2.51, 2.64, 2.64, 2.77, 2.77]}, "next_atom_beyond_those_A": 3.02, "Voronoi_volume_A3": 14.1, "from_the_nearest_W_site_A": 1.12, "Bader_charge_e": -0.31}, "host_atoms_well_off_their_sites": 2, "over_the_lowest_form_eV": {"r²SCAN": 0.0}}, {"form": "B", "W_atom_farthest_off_a_site": {"neighbours_A": {"W": [2.23, 2.29, 2.51, 2.63, 2.64, 2.77, 2.78]}, "next_atom_beyond_those_A": 3.04, "Voronoi_volume_A3": 14.1, "from_the_nearest_W_site_A": 1.12, "Bader_charge_e": -0.31}, "host_atoms_well_off_their_sites": 2, "over_the_lowest_form_eV": {"r²SCAN": 0.0}}, {"form": "C", "W_atom_farthest_off_a_site": {"neighbours_A": {"W": [2.23, 2.29, 2.51, 2.63, 2.65, 2.76, 2.78]}, "next_atom_beyond_those_A": 3.02, "Voronoi_volume_A3": 14.1, "from_the_nearest_W_site_A": 1.12, "Bader_charge_e": -0.31}, "host_atoms_well_off_their_sites": 2, "over_the_lowest_form_eV": {"r²SCAN": 0.0}}], "formation_energy_eV": {"r²SCAN": 11.02, "PBEsol": 10.66, "RPBE": 10.24}, "main_hops": [{"hop": 1, "between_forms": ["C", "C"], "atoms_that_move_A": [["W", 1.17], ["W", 1.17], ["W", 0.89], ["W", 0.89]], "W_at_the_top": {"neighbours_A": {"W": [2.27, 2.27, 2.57, 2.57, 2.7, 2.7, 2.83, 2.84]}, "next_atom_beyond_those_A": 3.3, "Voronoi_volume_A3": 14.1, "Bader_charge_e": -0.35}, "top_over_its_two_ends_eV": {"r²SCAN": [0.07, 0.07]}, "top_over_the_lowest_form_eV": {"r²SCAN": 0.07}}], "lowest_route_in_any_direction": {"hops_in_a_repeat": 2, "repeat_A": 10.98, "highest_hop": 1, "migration_barrier_eV": {"r²SCAN": 0.07, "PBEsol": 0.03, "RPBE": 0.05}}}], "at_the_boundary": [{"defect": "the W vacancy", "searched": {"PET-MAD": {"starts": 58, "forms": 49, "paths": 436}, "r²SCAN": {"forms": 12, "paths": 5, "further_tops_looked_at": 18}}, "forms": [{"form": "A", "emptiest_W_site_before_it_was_emptied": {"height_A": 0.05, "neighbours_A": {"W": [2.63, 2.67, 2.7, 2.7, 2.7, 2.76, 2.81, 2.92, 2.95, 3.04, 3.4, 3.4]}, "next_atom_beyond_those_A": 4.09, "Voronoi_volume_A3": 16.4}, "nearest_atom_to_that_site_now_A": 1.52, "host_atoms_well_off_their_sites": 1, "over_the_lowest_form_eV": {"r²SCAN": 0.0}}, {"form": "B", "emptiest_W_site_before_it_was_emptied": {"height_A": 1.54, "neighbours_A": {"W": [2.68, 2.68, 2.69, 2.69, 2.7, 2.7, 2.76, 2.76, 3.06, 3.11, 3.12]}, "next_atom_beyond_those_A": 3.47, "Voronoi_volume_A3": 15.8}, "nearest_atom_to_that_site_now_A": 1.68, "host_atoms_well_off_their_sites": 4, "over_the_lowest_form_eV": {"r²SCAN": 0.01}}, {"form": "C", "emptiest_W_site_before_it_was_emptied": {"height_A": 1.54, "neighbours_A": {"W": [2.59, 2.63, 2.68, 2.71, 2.78, 2.82, 2.95, 2.99, 3.03, 3.08, 3.11, 3.11]}, "next_atom_beyond_those_A": 3.52, "Voronoi_volume_A3": 16.5}, "nearest_atom_to_that_site_now_A": 2.3, "over_the_lowest_form_eV": {"r²SCAN": 0.34}}, {"form": "D", "emptiest_W_site_before_it_was_emptied": {"height_A": 1.54, "neighbours_A": {"W": [2.59, 2.63, 2.68, 2.71, 2.77, 2.82, 2.96, 2.99, 3.05, 3.08, 3.11, 3.12]}, "next_atom_beyond_those_A": 3.51, "Voronoi_volume_A3": 16.5}, "nearest_atom_to_that_site_now_A": 2.3, "over_the_lowest_form_eV": {"r²SCAN": 0.35}}, {"form": "E", "emptiest_W_site_before_it_was_emptied": {"height_A": 1.54, "neighbours_A": {"W": [2.68, 2.68, 2.69, 2.69, 2.7, 2.7, 2.76, 2.76, 3.06, 3.11, 3.12]}, "next_atom_beyond_those_A": 3.47, "Voronoi_volume_A3": 15.8}, "nearest_atom_to_that_site_now_A": 2.56, "over_the_lowest_form_eV": {"r²SCAN": 0.38}}, {"form": "F", "emptiest_W_site_before_it_was_emptied": {"height_A": 1.54, "neighbours_A": {"W": [2.68, 2.68, 2.69, 2.69, 2.7, 2.7, 2.76, 2.76, 3.06, 3.11, 3.12]}, "next_atom_beyond_those_A": 3.47, "Voronoi_volume_A3": 15.8}, "nearest_atom_to_that_site_now_A": 1.63, "host_atoms_well_off_their_sites": 4, "over_the_lowest_form_eV": {"r²SCAN": 0.41}}, {"form": "G", "emptiest_W_site_before_it_was_emptied": {"height_A": 0.89, "neighbours_A": {"W": [2.59, 2.62, 2.66, 2.67, 2.74, 2.84, 2.92, 2.96, 3.02, 3.02, 3.04, 3.08]}, "next_atom_beyond_those_A": 4.26, "Voronoi_volume_A3": 15.9}, "nearest_atom_to_that_site_now_A": 2.27, "over_the_lowest_form_eV": {"r²SCAN": 0.45}}, {"form": "H", "emptiest_W_site_before_it_was_emptied": {"height_A": 0.89, "neighbours_A": {"W": [2.59, 2.62, 2.66, 2.67, 2.75, 2.84, 2.92, 2.97, 3.0, 3.02, 3.04, 3.08]}, "next_atom_beyond_those_A": 4.25, "Voronoi_volume_A3": 15.8}, "nearest_atom_to_that_site_now_A": 1.64, "host_atoms_well_off_their_sites": 1, "over_the_lowest_form_eV": {"r²SCAN": 0.51}}, {"form": "I", "emptiest_W_site_before_it_was_emptied": {"height_A": 0.05, "neighbours_A": {"W": [2.63, 2.67, 2.7, 2.7, 2.7, 2.76, 2.81, 2.92, 2.95, 3.04, 3.4, 3.4]}, "next_atom_beyond_those_A": 4.09, "Voronoi_volume_A3": 16.4}, "nearest_atom_to_that_site_now_A": 2.47, "over_the_lowest_form_eV": {"r²SCAN": 0.55}}, {"form": "J", "emptiest_W_site_before_it_was_emptied": {"height_A": 1.54, "neighbours_A": {"W": [2.59, 2.63, 2.68, 2.71, 2.78, 2.82, 2.95, 2.99, 3.03, 3.08, 3.11, 3.11]}, "next_atom_beyond_those_A": 3.52, "Voronoi_volume_A3": 16.5}, "nearest_atom_to_that_site_now_A": 1.45, "host_atoms_well_off_their_sites": 1, "over_the_lowest_form_eV": {"r²SCAN": 0.7}}], "formation_energy_eV": {"r²SCAN": 1.76, "PBEsol": 1.87, "RPBE": 1.75}, "main_hops": [{"hop": 1, "between_forms": ["G", "D"], "atoms_that_move_A": [["W", 1.98]], "W_at_the_top": {"height_A": 0.72, "neighbours_A": {"W": [2.79, 2.8, 2.84, 2.85, 2.92, 3.01, 3.04, 3.27, 3.3, 3.33, 3.34, 3.42]}, "next_atom_beyond_those_A": 3.75, "Voronoi_volume_A3": 20.8, "Bader_charge_e": 0.14}, "top_over_its_two_ends_eV": {"r²SCAN": [0.28, 0.38]}, "top_over_the_lowest_form_eV": {"r²SCAN": 0.72}}, {"hop": 2, "between_forms": ["D", "C"], "atoms_that_move_A": [["W", 3.06]], "W_at_the_top": {"height_A": 1.05, "neighbours_A": {"W": [2.55, 2.57, 2.68, 2.73]}, "next_atom_beyond_those_A": 3.01, "Voronoi_volume_A3": 19.0, "Bader_charge_e": 0.04}, "top_over_its_two_ends_eV": {"r²SCAN": [0.43, 0.44]}, "top_over_the_lowest_form_eV": {"r²SCAN": 0.78}}, {"hop": 3, "between_forms": ["G", "H"], "atoms_that_move_A": [["W", 1.43]], "W_at_the_top": {"height_A": 0.36, "neighbours_A": {"W": [2.51, 2.58, 2.65, 2.77, 2.89, 2.94, 3.17]}, "next_atom_beyond_those_A": 3.23, "Voronoi_volume_A3": 18.6, "Bader_charge_e": -0.09}, "top_over_its_two_ends_eV": {"r²SCAN": [0.33, 0.28]}, "top_over_the_lowest_form_eV": {"r²SCAN": 0.78}}, {"hop": 4, "between_forms": ["H", "J"], "atoms_that_move_A": [["W", 1.38], ["W", 1.23]], "W_at_the_top": {"height_A": 0.36, "neighbours_A": {"W": [2.51, 2.58, 2.65, 2.78, 2.88, 2.94, 3.17]}, "next_atom_beyond_those_A": 3.25, "Voronoi_volume_A3": 18.6, "Bader_charge_e": -0.09}, "top_over_its_two_ends_eV": {"r²SCAN": [0.29, 0.1]}, "top_over_the_lowest_form_eV": {"r²SCAN": 0.8}}], "lowest_route_along_[310]": {"hops_in_a_repeat": 5, "repeat_A": {"[310]": 5.01, "[-130]": 5.01}, "highest_hop": 4, "migration_barrier_eV": {"r²SCAN": 0.8, "PBEsol": 0.82, "RPBE": 0.82}}, "lowest_route_along_[-130]": {"hops_in_a_repeat": 5, "repeat_A": {"[310]": 5.01, "[-130]": 5.01}, "highest_hop": 4, "migration_barrier_eV": {"r²SCAN": 0.8, "PBEsol": 0.82, "RPBE": 0.82}}}, {"defect": "the W interstitial", "searched": {"PET-MAD": {"starts": 284, "forms": 32, "paths": 434}, "r²SCAN": {"forms": 9, "paths": 4, "further_tops_looked_at": 18}}, "forms": [{"form": "A", "W_atom_farthest_off_a_site": {"height_A": 0.57, "neighbours_A": {"W": [2.47, 2.56, 2.57, 2.58, 2.76, 2.82, 2.82, 3.05, 3.06, 3.09, 3.15, 3.21]}, "next_atom_beyond_those_A": 3.6, "Voronoi_volume_A3": 15.4, "from_the_nearest_W_site_A": 1.61, "Bader_charge_e": -0.11}, "host_atoms_well_off_their_sites": 3, "over_the_lowest_form_eV": {"r²SCAN": 0.0}}, {"form": "B", "W_atom_farthest_off_a_site": {"height_A": 0.56, "neighbours_A": {"W": [2.47, 2.56, 2.57, 2.58, 2.76, 2.82, 2.82, 3.05, 3.06, 3.08, 3.15, 3.22]}, "next_atom_beyond_those_A": 3.6, "Voronoi_volume_A3": 15.4, "from_the_nearest_W_site_A": 1.61, "Bader_charge_e": -0.11}, "host_atoms_well_off_their_sites": 3, "over_the_lowest_form_eV": {"r²SCAN": 0.04}}, {"form": "C", "W_atom_farthest_off_a_site": {"height_A": 1.37, "neighbours_A": {"W": [2.43, 2.44, 2.53, 2.65, 2.67, 2.79, 2.86, 2.97, 2.99]}, "next_atom_beyond_those_A": 3.22, "Voronoi_volume_A3": 15.1, "from_the_nearest_W_site_A": 1.48, "Bader_charge_e": -0.15}, "host_atoms_well_off_their_sites": 2, "over_the_lowest_form_eV": {"r²SCAN": 0.13}}, {"form": "D", "W_atom_farthest_off_a_site": {"height_A": 0.46, "neighbours_A": {"W": [2.44, 2.44, 2.53, 2.65, 2.67, 2.79, 2.86, 2.97, 2.99]}, "next_atom_beyond_those_A": 3.22, "Voronoi_volume_A3": 15.1, "from_the_nearest_W_site_A": 1.81, "Bader_charge_e": -0.15}, "host_atoms_well_off_their_sites": 1, "over_the_lowest_form_eV": {"r²SCAN": 0.17}}, {"form": "E", "W_atom_farthest_off_a_site": {"height_A": 0.46, "neighbours_A": {"W": [2.43, 2.44, 2.52, 2.65, 2.67, 2.79, 2.86, 2.97, 2.99]}, "next_atom_beyond_those_A": 3.22, "Voronoi_volume_A3": 15.1, "from_the_nearest_W_site_A": 1.81, "Bader_charge_e": -0.16}, "host_atoms_well_off_their_sites": 1, "over_the_lowest_form_eV": {"r²SCAN": 0.18}}, {"form": "F", "W_atom_farthest_off_a_site": {"height_A": 1.62, "neighbours_A": {"W": [2.47, 2.56, 2.59, 2.62, 2.65, 2.7, 2.84]}, "next_atom_beyond_those_A": 3.15, "Voronoi_volume_A3": 16.1, "from_the_nearest_W_site_A": 1.76, "Bader_charge_e": -0.09}, "host_atoms_well_off_their_sites": 3, "over_the_lowest_form_eV": {"r²SCAN": 0.6}}, {"form": "G", "W_atom_farthest_off_a_site": {"height_A": 1.62, "neighbours_A": {"W": [2.47, 2.56, 2.58, 2.62, 2.65, 2.7, 2.84]}, "next_atom_beyond_those_A": 3.15, "Voronoi_volume_A3": 16.1, "from_the_nearest_W_site_A": 1.76, "Bader_charge_e": -0.08}, "host_atoms_well_off_their_sites": 3, "over_the_lowest_form_eV": {"r²SCAN": 0.6}}, {"form": "H", "W_atom_farthest_off_a_site": {"height_A": 1.17, "neighbours_A": {"W": [2.43, 2.43, 2.59, 2.59, 2.61, 2.62]}, "next_atom_beyond_those_A": 2.9, "Voronoi_volume_A3": 14.7, "from_the_nearest_W_site_A": 1.8, "Bader_charge_e": -0.16}, "host_atoms_well_off_their_sites": 1, "over_the_lowest_form_eV": {"r²SCAN": 0.7}}], "formation_energy_eV": {"r²SCAN": 1.92, "PBEsol": 1.91, "RPBE": 1.74}, "main_hops": [{"hop": 1, "between_forms": ["D", "E"], "atoms_that_move_A": [["W", 0.8]], "W_at_the_top": {"height_A": 0.45, "neighbours_A": {"W": [2.42, 2.43, 2.63, 2.64, 2.67, 2.67]}, "next_atom_beyond_those_A": 2.96, "Voronoi_volume_A3": 15.3, "Bader_charge_e": -0.13}, "top_over_its_two_ends_eV": {"r²SCAN": [0.28, 0.27]}, "top_over_the_lowest_form_eV": {"r²SCAN": 0.46}}, {"hop": 2, "between_forms": ["E", "D"], "atoms_that_move_A": [["W", 2.69], ["W", 1.75], ["W", 1.75]], "W_at_the_top": {"height_A": 1.21, "neighbours_A": {"W": [2.39, 2.43, 2.47, 2.6, 2.8, 2.83, 2.86, 2.9, 2.97, 3.07]}, "next_atom_beyond_those_A": 3.52, "Voronoi_volume_A3": 14.9, "Bader_charge_e": -0.25}, "top_over_its_two_ends_eV": {"r²SCAN": [0.29, 0.3]}, "top_over_the_lowest_form_eV": {"r²SCAN": 0.47}}], "lowest_route_along_[310]": {"hops_in_a_repeat": 2, "repeat_A": {"[310]": 5.01, "[-130]": 5.01}, "highest_hop": 2, "migration_barrier_eV": {"r²SCAN": 0.47, "PBEsol": 0.45, "RPBE": 0.53}}, "lowest_route_along_[-130]": {"hops_in_a_repeat": 2, "repeat_A": {"[310]": 5.01, "[-130]": 5.01}, "highest_hop": 2, "migration_barrier_eV": {"r²SCAN": 0.47, "PBEsol": 0.45, "RPBE": 0.53}}}], "result": {"in the perfect crystal": {"carried_in_r²SCAN_by": "the W vacancy", "activation_energy_eV": {"r²SCAN": 5.49, "PBEsol": 5.15, "RPBE": 4.87}}, "along [310]": {"carried_in_r²SCAN_by": "the W interstitial", "activation_energy_eV": {"r²SCAN": 2.39, "PBEsol": 2.36, "RPBE": 2.27}}, "along [-130]": {"carried_in_r²SCAN_by": "the W interstitial", "activation_energy_eV": {"r²SCAN": 2.39, "PBEsol": 2.36, "RPBE": 2.27}}, "easiest_direction_less_the_perfect_crystal_eV": {"r²SCAN": -3.1, "PBEsol": -2.79, "RPBE": -2.6}, "agreement": "The methods agree on the sign. In r²SCAN, PBEsol and RPBE the activation energy is lower along the boundary. They span 0.50 eV, or 16% of the largest.", "log10_rates": {"about": "The common logarithm of (kT/h) exp(−E/kT), per second, with that activation energy as E. The prefactor is assumed, and entropies and correlation are left out, so it may be off by a few powers of ten.", "at_100_C": {"easiest direction": {"r²SCAN": -19.4, "PBEsol": -19.0, "RPBE": -17.8, "spread": 1.6}, "perfect crystal": {"r²SCAN": -61.3, "PBEsol": -56.7, "RPBE": -52.9, "spread": 8.4}}, "at_400_C": {"easiest direction": {"r²SCAN": -4.7, "PBEsol": -4.5, "RPBE": -3.8, "spread": 0.9}, "perfect crystal": {"r²SCAN": -28.0, "PBEsol": -25.4, "RPBE": -23.3, "spread": 4.7}}}}, "structures": {"of": "the W interstitial, at the boundary, relaxed in r²SCAN", "cell_A": [[10.0212, 0.0, 0.0], [0.0, 10.0212, 0.0], [-1.0159, -0.998, 26.5271]], "boundary_at_z_A": 13.26, "symbols": "W W W W W W W W W W W W W W W W W W W W W W W W W W W W W W W W W W W W W W W W W W W W W W W W W W W W W W W W W W W W W W W W W W W W W W W W W W W W W W W W W W W W W W W W W W W W W W W W W W W W W W W W W W W W W W W W W W W W W W W W W W W W W W W W W W W W W W W W W W W W W W W W W W W W W W W W W W W W W W W W W W W W W", "lowest_form_A": [[3.92, 2.61, 0.4], [5.11, -0.62, 0.41], [2.42, -0.07, 0.87], [6.6, 2.07, 0.87], [4.51, -4.01, 0.87], [4.86, 0.54, 24.97], [2.14, -0.53, 24.98], [2.71, -3.55, 25.26], [4.3, 3.55, 25.27], [6.58, -1.28, 25.9], [5.44, -3.73, 25.91], [8.94, 7.62, 0.4], [10.12, 4.39, 0.41], [7.43, 4.94, 0.87], [11.61, 7.08, 0.87], [9.52, 1.0, 0.87], [9.87, 5.56, 24.97], [7.15, 4.48, 24.98], [7.72, 1.46, 25.26], [9.31, 8.56, 25.27], [11.58, 3.73, 25.9], [10.45, 1.28, 25.91], [7.52, -0.07, 2.27], [6.55, -2.97, 2.28], [3.56, -2.01, 2.34], [5.5, 3.99, 2.35], [4.53, 0.99, 2.42], [5.55, -1.02, 3.86], [3.53, 2.98, 3.86], [4.54, -4.03, 3.91], [6.56, 1.97, 3.93], [2.52, -0.03, 3.92], [7.56, -0.04, 5.47], [3.56, -2.04, 5.46], [6.56, -3.03, 5.47], [5.56, 3.98, 5.47], [4.56, 0.96, 5.5], [5.58, -1.04, 7.02], [4.57, -4.06, 7.04], [6.55, 1.96, 7.07], [3.57, 2.96, 7.01], [2.56, -0.05, 7.04], [7.62, -0.04, 8.61], [3.59, -2.09, 8.54], [0.63, -1.04, 8.7], [6.6, -3.07, 8.64], [4.52, 0.9, 8.7], [5.72, -1.05, 10.09], [4.53, -3.95, 10.25], [6.53, 1.93, 10.21], [3.67, 2.93, 10.08], [2.13, 1.03, 10.95], [0.58, -1.19, 11.74], [2.72, -3.15, 12.7], [7.64, -0.01, 11.75], [4.86, 0.69, 12.16], [5.86, -2.6, 12.28], [3.5, 2.73, 13.28], [2.23, 0.35, 13.41], [4.77, -4.6, 13.97], [6.26, 2.56, 13.82], [6.76, -0.4, 14.18], [4.03, -1.46, 14.12], [4.8, 0.68, 15.51], [6.0, -2.54, 15.54], [1.91, -0.43, 15.82], [3.95, 3.62, 15.73], [2.93, -3.41, 15.73], [6.89, -0.44, 17.23], [4.94, -4.44, 17.22], [5.94, 2.56, 17.22], [2.94, 1.58, 17.26], [3.97, -1.44, 17.24], [4.94, 0.56, 18.8], [5.95, -2.46, 18.8], [3.95, 3.57, 18.82], [2.94, -3.45, 18.83], [1.95, -0.45, 18.84], [0.95, -2.46, 20.39], [6.95, -0.45, 20.37], [4.96, -4.47, 20.37], [2.95, 1.55, 20.4], [3.96, -1.46, 20.4], [5.97, -2.48, 21.95], [4.94, 0.53, 21.95], [2.97, -3.46, 21.96], [3.97, 3.53, 21.96], [2.0, -0.46, 21.97], [0.98, -2.48, 23.46], [4.95, -4.54, 23.47], [7.02, -0.43, 23.46], [2.88, 1.64, 23.63], [4.09, -1.6, 23.62], [12.53, 4.94, 2.26], [11.55, 2.04, 2.26], [8.56, 3.0, 2.35], [10.51, 9.0, 2.35], [9.54, 6.0, 2.42], [10.55, 3.99, 3.86], [8.54, 7.99, 3.88], [9.55, 0.98, 3.91], [11.57, 6.98, 3.92], [7.53, 4.99, 3.92], [12.57, 4.97, 5.44], [8.56, 2.97, 5.48], [11.56, 1.98, 5.44], [10.56, 8.98, 5.49], [9.56, 5.98, 5.51], [10.56, 3.96, 7.01], [9.56, 0.95, 7.05], [11.56, 6.96, 7.04], [8.59, 7.97, 7.07], [7.57, 4.98, 7.06], [12.59, 4.94, 8.56], [8.54, 2.96, 8.62], [5.58, 3.99, 8.6], [11.56, 1.97, 8.52], [9.56, 5.94, 8.67], [10.55, 3.88, 10.12], [9.58, 0.96, 10.22], [11.58, 6.86, 10.14], [8.6, 7.88, 10.29], [7.56, 5.0, 10.26], [5.54, 4.01, 11.69], [8.43, 2.92, 11.73], [12.66, 4.68, 11.57], [9.92, 5.75, 12.17], [10.92, 2.71, 12.56], [8.42, 7.77, 13.24], [7.4, 5.34, 13.14], [9.54, 0.55, 13.74], [10.88, 7.76, 14.26], [11.84, 4.75, 14.2], [9.02, 3.58, 14.24], [9.83, 5.68, 15.63], [11.04, 2.5, 15.59], [6.91, 4.53, 15.7], [8.9, 8.64, 15.76], [7.93, 1.56, 15.73], [11.93, 4.58, 17.24], [9.93, 0.58, 17.25], [10.93, 7.57, 17.3], [7.92, 6.57, 17.26], [8.97, 3.57, 17.25], [9.95, 5.56, 18.81], [10.96, 2.56, 18.81], [8.94, 8.57, 18.84], [7.95, 1.56, 18.82], [6.95, 4.55, 18.82], [5.96, 2.55, 20.37], [11.97, 4.56, 20.38], [9.97, 0.54, 20.38], [7.96, 6.56, 20.4], [8.97, 3.55, 20.4], [10.98, 2.54, 21.96], [9.95, 5.54, 21.96], [7.97, 1.55, 21.96], [8.98, 8.54, 21.97], [7.0, 4.55, 21.96], [5.99, 2.53, 23.46], [9.96, 0.47, 23.47], [12.03, 4.58, 23.46], [7.88, 6.65, 23.63], [9.1, 3.41, 23.62], [3.34, -1.25, 11.07]], "top_of_the_easiest_route_A": [[3.92, 2.61, 0.4], [5.11, -0.62, 0.41], [2.42, -0.07, 0.87], [6.6, 2.07, 0.87], [4.51, -4.01, 0.87], [4.86, 0.54, 24.97], [2.14, -0.53, 24.98], [2.71, -3.55, 25.26], [4.3, 3.55, 25.27], [6.58, -1.28, 25.9], [5.44, -3.73, 25.91], [8.94, 7.62, 0.4], [10.12, 4.39, 0.41], [7.43, 4.94, 0.87], [11.61, 7.08, 0.87], [9.52, 1.0, 0.87], [9.87, 5.56, 24.97], [7.15, 4.48, 24.98], [7.72, 1.46, 25.26], [9.31, 8.56, 25.27], [11.58, 3.73, 25.9], [10.45, 1.28, 25.91], [7.5, -0.04, 2.27], [6.52, -2.94, 2.27], [3.53, -1.99, 2.35], [5.48, 4.01, 2.35], [4.5, 1.01, 2.42], [5.5, -0.98, 3.87], [3.49, 3.02, 3.88], [4.5, -3.99, 3.92], [6.52, 2.02, 3.93], [2.47, 0.02, 3.93], [7.5, 0.02, 5.47], [3.49, -1.98, 5.48], [6.49, -2.97, 5.47], [5.49, 4.04, 5.48], [4.49, 1.03, 5.51], [5.48, -0.97, 7.04], [4.48, -3.98, 7.06], [6.49, 2.04, 7.06], [3.48, 3.03, 7.06], [2.47, 0.03, 7.07], [7.49, 0.04, 8.6], [3.46, -1.97, 8.62], [0.47, -0.96, 8.63], [6.48, -2.96, 8.64], [4.47, 1.03, 8.66], [5.46, -0.98, 10.17], [4.48, -3.98, 10.21], [6.44, 2.06, 10.17], [3.46, 3.0, 10.24], [2.47, 0.08, 10.24], [0.47, -0.94, 11.73], [3.42, -2.02, 11.73], [9.09, 1.28, 13.1], [4.68, 0.89, 11.94], [6.32, -2.82, 11.92], [3.55, 2.8, 13.29], [2.54, 0.22, 13.27], [4.5, -4.41, 13.64], [6.36, 2.56, 13.8], [6.8, -0.41, 14.16], [4.35, -1.57, 14.13], [4.86, 0.72, 15.46], [6.34, -2.92, 15.28], [2.25, -0.69, 15.83], [4.09, 3.57, 15.71], [3.06, -3.54, 15.73], [6.94, -0.5, 17.21], [5.04, -4.54, 17.24], [6.03, 2.47, 17.23], [3.04, 1.49, 17.27], [4.17, -1.56, 17.22], [5.03, 0.49, 18.79], [6.04, -2.54, 18.81], [4.02, 3.49, 18.81], [3.03, -3.54, 18.81], [2.05, -0.54, 18.84], [1.02, -2.54, 20.37], [7.02, -0.51, 20.37], [5.03, -4.54, 20.37], [3.02, 1.48, 20.39], [4.04, -1.53, 20.39], [6.02, -2.52, 21.95], [4.99, 0.48, 21.95], [3.02, -3.51, 21.95], [4.02, 3.48, 21.95], [2.05, -0.51, 21.96], [1.0, -2.52, 23.46], [4.98, -4.57, 23.46], [7.05, -0.46, 23.46], [2.9, 1.61, 23.62], [4.11, -1.62, 23.62], [12.51, 4.97, 2.27], [11.53, 2.07, 2.27], [8.54, 3.02, 2.35], [10.49, 9.02, 2.35], [9.51, 6.02, 2.42], [10.51, 4.03, 3.87], [8.5, 8.03, 3.88], [9.51, 1.02, 3.92], [11.53, 7.03, 3.93], [7.48, 5.03, 3.93], [12.51, 5.03, 5.47], [8.5, 3.03, 5.48], [11.5, 2.04, 5.48], [10.5, 9.04, 5.49], [9.5, 6.04, 5.51], [10.5, 4.04, 7.05], [9.5, 1.03, 7.05], [11.5, 7.04, 7.06], [8.49, 8.05, 7.05], [7.49, 5.05, 7.06], [12.5, 5.04, 8.63], [8.48, 3.06, 8.6], [5.47, 4.05, 8.62], [11.49, 2.05, 8.65], [9.5, 6.06, 8.66], [10.5, 4.06, 10.19], [9.48, 1.07, 10.16], [11.49, 7.05, 10.21], [8.49, 8.02, 10.23], [7.47, 5.13, 10.2], [5.47, 4.06, 11.7], [8.36, 3.17, 11.64], [12.57, 5.09, 11.75], [9.65, 5.93, 11.94], [11.36, 2.18, 11.88], [8.57, 7.86, 13.26], [7.42, 5.28, 13.28], [10.31, -0.25, 14.47], [11.64, 7.28, 13.56], [11.79, 4.54, 14.19], [9.25, 3.6, 14.2], [9.83, 5.82, 15.42], [11.18, 2.22, 15.45], [6.98, 4.4, 15.71], [8.86, 8.36, 15.9], [8.07, 1.47, 15.69], [11.99, 4.46, 17.16], [10.08, 0.45, 17.28], [11.05, 7.45, 17.26], [8.0, 6.42, 17.34], [9.09, 3.46, 17.18], [10.04, 5.47, 18.78], [11.05, 2.48, 18.77], [9.04, 8.49, 18.85], [8.04, 1.48, 18.8], [7.04, 4.45, 18.83], [6.02, 2.48, 20.37], [12.03, 4.49, 20.35], [10.04, 0.48, 20.38], [8.03, 6.49, 20.42], [9.04, 3.48, 20.38], [11.03, 2.49, 21.94], [10.0, 5.48, 21.95], [8.03, 1.5, 21.95], [9.03, 8.49, 21.96], [7.06, 4.49, 21.96], [6.02, 2.5, 23.46], [9.99, 0.44, 23.46], [12.06, 4.55, 23.46], [7.91, 6.62, 23.62], [9.12, 3.39, 23.62], [7.43, 0.05, 11.63]]}, "run_times": ["search for forms and paths on the learned potential PET-MAD, 3 runs (129 to 165 atoms): 28 to 2,645 s each on 16 vCPUs (AMD EPYC, Intel Xeon).", "r²SCAN relaxations of forms, paths and saddles in the DFT code, 51 runs (127 to 165 atoms): 114 to 9,627 s each on 8 vCPUs (AMD EPYC, Intel Xeon).", "search for forms and paths on the learned potential PET-MAD, 31 runs (127 to 165 atoms): 3 to 5,157 s each on 8 vCPUs (AMD EPYC, AMD EPYC 9755, Intel Xeon).", "r²SCAN single point, with a search for lower electronic states, in the DFT code, 26 runs (129 to 165 atoms): 32 to 64 s each on one H100.", "PBEsol stresses of the perfect crystal, for its lattice, in the DFT code (1 atoms): 4 s on 16 vCPUs (AMD EPYC).", "PBEsol single point, with a search for lower electronic states, in the DFT code, 10 runs (129 to 165 atoms): 17 to 37 s each on one H100.", "RPBE stresses of the perfect crystal, for its lattice, in the DFT code (1 atoms): 5 s on 16 vCPUs (AMD EPYC).", "RPBE single point, with a search for lower electronic states, in the DFT code, 11 runs (127 to 165 atoms): 14 to 47 s each on one H100.", "r²SCAN single point, with a search for lower electronic states, in the DFT code, 2 runs (128 to 164 atoms): 241 to 1,132 s each on 16 vCPUs (AMD EPYC, Intel Xeon).", "PBEsol single point, with a search for lower electronic states, in the DFT code, 2 runs (128 to 164 atoms): 88 to 475 s each on 16 vCPUs (AMD EPYC).", "RPBE single point, with a search for lower electronic states, in the DFT code, 2 runs (128 to 164 atoms): 81 to 535 s each on 16 vCPUs (AMD EPYC, Intel Xeon).", "r²SCAN single point, with a search for lower electronic states, in the DFT code, 4 runs (127 to 129 atoms): 28 to 35 s each on one H200.", "PBEsol single point, with a search for lower electronic states, in the DFT code, 3 runs (127 to 129 atoms): 13 to 17 s each on one H200.", "r²SCAN relaxations of forms, paths and saddles in the DFT code, 8 runs (129 atoms): 10 to 138 s each on one H100.", "force constants on the learned potential PET-MAD, from which DFT's optimiser starts, 3 runs (129 atoms): 36 to 66 s each on 8 vCPUs (AMD EPYC 9755).", "RPBE single point, with a search for lower electronic states, in the DFT code, 2 runs (129 atoms): 13 to 16 s each on one H200."]}